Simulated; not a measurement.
{"material": "Pbam Ti₉Se₂(010) on I4/mmm Ba₄Sb₂O(001)", "family": "metals on semiconductors and insulators", "design": {"substrate": "Ba4Sb2O", "film": "Ti9Se2", "fit": 1}, "method": "One abrupt interface between two stoichiometric slabs in vacuum, at 0 K, with the film strained to the substrate. Indices are on the axes of each space group's standard setting. Each crystal was relaxed beforehand in r²SCAN+rVV10 in VASP. The learned potential PET-MAD ranked its faces and endings, and with D3 chose the arrangement, and but for magnetic metals and some other magnets set the film's thinning and inner displacements and each slab's far face, which DFT holds as they are. r²SCAN+rVV10 in our DFT code (PAW, 480 eV, dipole correction) relaxed up to 6 Å on each side of the interface, and the same atoms of each slab alone, for up to three pairs of endings. The values are those of the pair with the highest work of separation less the cost of its two cuts, which is the potential's less what the bare slabs gain in DFT. Band edges are those of the unstrained bulk crystals in HSE06, plus any spin–orbit shift from r²SCAN in VASP, lined up by the atoms' potentials in each slab's middle, and followed to the interface along any field there.", "check_against_measurements": {"summary": "The barriers were compared with published measurements on 249 pairs, whatever face was measured and with a pair's two barriers related by its measured gap, and were 0.45 eV off for electrons and 0.53 for holes (root mean square), with the largest misses on wide gaps. Their differences between two substrates under one metal beat predicting none, though for electrons only narrowly without the gaps of over 5 eV, but those between two metals on one substrate didn't: they were 0.44 eV off against 0.38, though 70% of those measured at 0.2 eV or more had the right sign. The works were compared with those of 62 pairs, mostly from liquid drops on ceramics or glass and then raised by 28% (the median by which the solid metals' calculated surface energies exceed their liquids' measured surface tensions), and were 0.76 J/m² too high on average, most of all on nitrides, SiC and diamond, and their differences were worse than predicting none (1.04 against 0.54 J/m²). The dipole is unchecked. Where two metals' barriers were calculated to differ by 0.65 eV or more, the measured difference was typically a third of that, so a ranking of metals is the calculation's, and may not hold in real contacts. The 25 electron barriers that were calculated at 0.6 eV or less, with 1.5 eV or more for holes, were 0.5 eV too low on average. About a fifth of the library was added after this comparison: most of its magnets, ordered alloys and semimetals, every crystal of over 24 atoms, and those with Pr, Nd or a noble gas. Eleven electron barriers with those metals, seven of them Cr's, were then 0.77 eV off, or 0.43 without Cr on BN, which was 2.2 eV too low. Three more were stopped unfinished.", "properties": {"electron barrier": {"bar": "missed, with an error in a change of substrate of 0.63 eV, against a bar of 0.40 and 1.31 for predicting no change", "least_change_taken_as_resolved": "0.65 eV"}, "hole barrier": {"bar": "missed, with an error in a change of substrate of 0.80 eV, against a bar of 0.40 and 1.71 for predicting no change", "least_change_taken_as_resolved": "0.8 eV"}}, "failed": {"a barrier's change between two metals on one substrate": "an error of 0.44 eV, against a bar of 0.40 and 0.38 for predicting no change", "work of separation": "an error in a change of 1.04 J/m², against a bar of 0.45 and 0.54 for predicting no change"}}, "known_limit": "Against measurements of liquid metals on crystals with a gap, this method's works of separation did worse than predicting no change. They are those of ideal, clean faces, and can be many times the measured ones, above all on diamond, SiC and nitrides. Our DFT code often warns that a k-mesh, which is shifted off Γ, lacks the crystal's symmetry. For 107 bulk crystals with that warning, the HSE06 gaps were within 0.1 eV of VASP's. Its effect on the slabs is untested.", "warnings": ["Nothing tests how far the two crystals would react in time, or whether this interface could be grown. Other faces, endings or oxygen contents can give very different values."], "caution": "Some of these results are doubtful; see the notes after them.", "substrate": {"formula": "Ba4Sb2O", "space_group": "I4/mmm", "lattice_lengths_A": [5.251, 5.251, 18.231], "face": "(001)", "cells_in_the_ending": 1, "outer_planes_before_relaxing": "Ba, Sb at 0.6 Å", "on_the_relaxed_bare_face": "each element's outermost atom lies at a depth of 0.0 Å for Ba, 0.5 Å for Sb and 2.6 Å for O", "hse06_gap_eV": 0.96, "r2scan_rvv10_gap_without_spin_orbit_coupling_eV": 0.91, "spin_orbit_coupling_included": true, "bare_ionisation_energy_eV": 3.48, "bare_electron_affinity_eV": 2.53}, "film": {"formula": "Ti9Se2", "space_group": "Pbam", "lattice_lengths_A": [6.796, 15.381, 3.469], "face": "(010)", "cells_in_the_ending": 1, "outer_planes_before_relaxing": "TiSe, Ti at 1.1 Å, Ti at 2.0 Å, Ti at 2.4 Å", "on_the_relaxed_bare_face": "each element's outermost atom lies at a depth of 0.0 Å for Ti and 0.0 Å for Se", "note": "The lattice lengths are the unstrained crystal's, and the bare levels the strained film's.", "bare_work_function_eV": 3.96}, "fit": "5 cells of Ti₉Se₂(010) on 4 of Ba₄Sb₂O(001), with [101] along [1-10], in 110.3 Å² and 194 atoms; the film is strained by −2.3% and −4.3% in the plane and +3.3% along its normal", "values": {"electron_barrier_eV": 0.04, "hole_barrier_eV": 0.91, "work_of_separation_J_per_m2": 0.94, "shortest_distance_across_A": 2.9, "interface_dipole_eV": 1.39}, "standard_errors": {"electron_barrier_eV": 0.2, "hole_barrier_eV": 0.2, "interface_dipole_eV": 0.2}, "definitions": {"electron_barrier_eV": "The substrate's conduction edge less the Fermi level.", "hole_barrier_eV": "The Fermi level less the substrate's valence edge.", "work_of_separation_J_per_m2": "The energy to part the interface into two relaxed slabs, with the film still strained.", "shortest_distance_across_A": "The shortest distance between an atom of the substrate and one of the film.", "interface_dipole_eV": "How far joining raises the film's levels against the substrate's, from where a common vacuum level puts them.", "standard_errors": "Rough allowances for tied endings, a field in a slab, charge in r²SCAN's bands or a semimetal's gap on the k-mesh. They aren't statistical, and leave out the method's own error."}, "search": ["the learned potential PET-MAD, with D3's dispersion, relaxed 32 placings, and has a work of separation of 1.05 J/m² for this one", "Ba₄Sb₂O ends, before relaxing and in one cell of its face, in Ba, Sb at 0.6 Å", "Ti₉Se₂ ends, before relaxing and in one cell of its face, in TiSe, Ti at 1.1 Å, Ti at 2.0 Å, Ti at 2.4 Å"], "other_endings": [], "bonding": "shortest distance across 2.90 Å (Ti–Sb, the film's atom first); contacts within 1.17 times their covalent radii and 0.7 Å of both atoms' shortest: Ti–Sb 4.5 per nm² at 2.90–3.46 Å, Ti–Ba 2.7 per nm² at 2.94–3.69 Å, Se–Ba 3.6 per nm² at 3.03–3.25 Å", "structure": {"cell_A": [[5.251, 5.251, 0.0], [-10.503, 10.503, 0.0], [0.0, 0.0, 56.0]], "symbols": "Ba Sb Ba Ba O Sb Ba Ba Sb Ba Ba O Sb Ba Ba Sb Ba Ba O Sb Ba Ba Sb Ba Ba O Sb Ba Ba Sb Ba Ba O Sb Ba Ba Sb Ba Ba O Sb Ba Ba Sb Ba Ba O Sb Ba Ba Sb Ba Ba O Sb Ba Ba Sb Ba Ba O Sb Ba Ba Sb Ba Ba O Sb Ba Ba Sb Ba Ba O Sb Ba Ba Sb Ba Ba O Sb Ba Ti Se Ti Ti Ti Ti Ti Ti Ti Se Ti Ti Se Ti Ti Ti Ti Ti Ti Ti Se Ti Ti Se Ti Ti Ti Ti Ti Ti Ti Se Ti Ti Se Ti Ti Ti Ti Ti Ti Ti Se Ti Ti Se Ti Ti Ti Ti Ti Ti Ti Se Ti Ti Se Ti Ti Ti Ti Ti Ti Ti Se Ti Ti Se Ti Ti Ti Ti Ti Ti Ti Se Ti Ti Se Ti Ti Ti Ti Ti Ti Ti Se Ti Ti Se Ti Ti Ti Ti Ti Ti Ti Se Ti Ti Se Ti Ti Ti Ti Ti Ti Ti Se Ti", "substrate_atoms": 84, "positions_from_the_learned_potential_A": [[-5.25, 5.25, 7.43], [-2.62, 7.88, 7.99], [-2.63, 5.25, 10.41], [-5.25, 7.88, 10.41], [-5.25, 5.25, 10.06], [-2.63, 7.88, 13.05], [-5.25, 5.25, 13.65], [-2.63, 7.88, 16.55], [-0.0, 10.5, 17.15], [-5.25, 7.88, 19.66], [-2.63, 5.25, 19.66], [-2.63, 7.88, 19.66], [-5.25, 5.25, 22.16], [-2.63, 7.88, 22.76], [-0.0, 10.5, 25.66], [-2.63, 7.88, 26.26], [-2.61, 5.23, 28.74], [-5.12, 7.92, 28.84], [-5.25, 5.32, 28.88], [-2.46, 7.97, 31.22], [-4.91, 5.24, 31.91], [-5.25, 10.51, 7.43], [-7.88, 7.88, 7.99], [-2.63, 10.5, 10.41], [-5.25, 13.13, 10.41], [-5.25, 10.5, 10.06], [-7.88, 7.88, 13.05], [-5.25, 10.5, 13.65], [-2.63, 13.13, 16.55], [-5.25, 10.5, 17.15], [-5.25, 13.13, 19.66], [-2.63, 10.5, 19.66], [-2.63, 13.13, 19.66], [-5.25, 10.5, 22.16], [-7.88, 7.88, 22.76], [-5.25, 10.5, 25.66], [-2.63, 13.13, 26.26], [-2.55, 10.62, 28.98], [-5.22, 13.05, 28.58], [-5.32, 10.56, 29.15], [-7.77, 7.89, 31.81], [-5.33, 10.52, 31.89], [-0.0, 0.0, 7.43], [-7.88, 13.13, 7.99], [-7.88, 10.5, 10.41], [0.0, 2.63, 10.41], [-10.5, 10.5, 10.06], [2.63, 2.63, 13.05], [0.0, 0.0, 13.65], [-7.88, 13.13, 16.55], [-5.25, 15.75, 17.15], [0.0, 2.63, 19.66], [-7.88, 10.5, 19.66], [2.63, 2.63, 19.66], [0.0, 0.0, 22.16], [2.63, 2.63, 22.76], [-5.25, 15.75, 25.66], [2.63, 2.63, 26.26], [-7.91, 10.45, 29.02], [0.02, 2.59, 28.9], [-5.31, 15.61, 28.93], [2.22, 2.27, 32.03], [4.68, 4.93, 31.5], [-0.0, 5.25, 7.43], [-2.62, 2.63, 7.99], [2.62, 5.25, 10.41], [0.0, 7.88, 10.41], [0.01, 5.25, 10.06], [-2.63, 2.63, 13.05], [0.0, 5.25, 13.65], [2.63, 7.88, 16.55], [-0.0, 5.25, 17.15], [0.0, 7.88, 19.66], [2.63, 5.25, 19.66], [2.63, 7.88, 19.66], [0.0, 5.25, 22.16], [-2.63, 2.63, 22.76], [-0.0, 5.25, 25.66], [2.63, 7.88, 26.26], [2.55, 5.34, 28.55], [-0.02, 7.93, 28.73], [0.02, 5.18, 28.92], [2.57, 7.77, 31.05], [-0.03, 5.31, 31.7], [2.6, 6.23, 48.52], [1.24, 4.02, 48.57], [-1.16, 3.22, 47.69], [1.28, 2.29, 46.64], [1.77, 7.7, 46.41], [-1.15, 1.47, 45.49], [0.13, 3.65, 44.49], [1.68, 5.92, 44.22], [-2.19, 2.89, 43.21], [0.64, 7.32, 42.36], [0.34, 1.95, 42.12], [2.43, 6.16, 40.89], [-1.47, 3.12, 40.64], [0.96, 3.93, 39.79], [-0.39, 1.7, 38.8], [2.29, 7.77, 38.53], [0.89, 5.72, 37.34], [-0.24, 3.36, 36.69], [3.34, 6.46, 36.33], [0.86, 7.64, 35.17], [-1.86, 3.03, 34.55], [0.47, 2.07, 34.27], [-3.7, 4.13, 48.52], [0.19, 7.17, 48.57], [-2.21, 6.37, 47.69], [0.23, 5.44, 46.64], [-4.53, 5.6, 46.41], [-2.2, 4.62, 45.49], [-0.92, 6.8, 44.49], [0.63, 9.07, 44.22], [-3.24, 6.04, 43.21], [-0.41, 10.47, 42.36], [-0.72, 5.1, 42.12], [-3.87, 4.06, 40.89], [-2.52, 6.27, 40.64], [-0.09, 7.08, 39.79], [-1.47, 4.88, 38.78], [-4.08, 5.84, 38.53], [-0.02, 8.88, 37.71], [-1.47, 6.89, 36.58], [-2.87, 4.39, 36.46], [-0.14, 10.33, 35.33], [-3.02, 6.05, 34.52], [-0.48, 5.22, 34.85], [-4.75, 7.28, 48.52], [-0.86, 10.32, 48.57], [-3.26, 9.52, 47.69], [-0.82, 8.59, 46.64], [-5.58, 8.75, 46.41], [-3.25, 7.77, 45.49], [-1.97, 9.95, 44.49], [-5.67, 6.97, 44.22], [-4.29, 9.19, 43.21], [-6.72, 8.37, 42.36], [-1.77, 8.26, 42.12], [-4.92, 7.21, 40.89], [-3.57, 9.42, 40.64], [-1.14, 10.23, 39.79], [-2.53, 8.03, 38.8], [-5.15, 8.89, 38.49], [-6.44, 6.66, 37.42], [-2.44, 9.66, 36.56], [-4.09, 7.52, 36.31], [-6.46, 8.47, 35.16], [-4.05, 9.28, 34.46], [-1.75, 8.26, 34.06], [-5.8, 10.43, 48.52], [-7.16, 8.22, 48.57], [-4.31, 12.67, 47.69], [-1.87, 11.74, 46.64], [-6.63, 11.9, 46.41], [-4.3, 10.92, 45.49], [-3.02, 13.1, 44.49], [-6.72, 10.12, 44.22], [-5.34, 12.34, 43.21], [-7.77, 11.52, 42.36], [-2.82, 11.41, 42.12], [-5.97, 10.36, 40.89], [-4.62, 12.57, 40.64], [-7.44, 8.13, 39.79], [-3.57, 11.15, 38.77], [-6.14, 12.0, 38.54], [-7.45, 9.89, 37.38], [-3.47, 12.93, 36.56], [-5.03, 10.69, 36.35], [-7.49, 11.74, 35.1], [-5.03, 12.45, 34.48], [-2.59, 11.45, 34.36], [-6.85, 13.58, 48.52], [-8.21, 11.38, 48.57], [5.14, 5.32, 47.69], [-8.17, 9.64, 46.64], [2.82, 4.55, 46.41], [-5.35, 14.08, 45.49], [-9.32, 11.0, 44.49], [2.73, 2.77, 44.22], [4.11, 4.99, 43.21], [1.69, 4.17, 42.36], [-9.12, 9.31, 42.12], [-7.02, 13.51, 40.89], [4.84, 5.22, 40.64], [-8.49, 11.28, 39.79], [-4.62, 14.32, 38.77], [3.25, 4.76, 38.51], [2.14, 2.52, 37.53], [-9.76, 10.93, 36.57], [-6.01, 13.85, 36.39], [2.07, 4.13, 35.13], [4.46, 5.09, 34.52], [-8.88, 9.36, 34.32]], "relaxed_positions_A": [[-5.25, 5.25, 7.43], [-2.62, 7.88, 7.99], [-2.63, 5.25, 10.41], [-5.25, 7.88, 10.41], [-5.25, 5.25, 10.06], [-2.63, 7.88, 13.05], [-5.25, 5.25, 13.65], [-2.63, 7.88, 16.55], [0.0, 10.5, 17.15], [-5.25, 7.88, 19.66], [-2.63, 5.25, 19.66], [-2.63, 7.88, 19.66], [-5.25, 5.25, 22.16], [-2.63, 7.88, 22.76], [0.0, 10.5, 25.66], [-2.63, 7.88, 26.26], [-2.6, 5.23, 28.72], [-5.11, 7.89, 28.78], [-5.27, 5.3, 28.47], [-2.45, 7.96, 31.19], [-4.92, 5.25, 31.94], [-5.25, 10.51, 7.43], [-7.88, 7.88, 7.99], [-2.63, 10.5, 10.41], [-5.25, 13.13, 10.41], [-5.25, 10.5, 10.06], [-7.88, 7.88, 13.05], [-5.25, 10.5, 13.65], [-2.63, 13.13, 16.55], [-5.25, 10.5, 17.15], [-5.25, 13.13, 19.66], [-2.63, 10.5, 19.66], [-2.63, 13.13, 19.66], [-5.25, 10.5, 22.16], [-7.88, 7.88, 22.76], [-5.25, 10.5, 25.66], [-2.63, 13.13, 26.26], [-2.56, 10.6, 28.91], [-5.27, 13.05, 28.6], [-5.3, 10.51, 28.82], [-7.8, 7.86, 31.74], [-5.37, 10.48, 31.92], [-0.0, 0.0, 7.43], [-7.88, 13.13, 7.99], [-7.88, 10.5, 10.41], [0.0, 2.63, 10.41], [-10.5, 10.5, 10.06], [2.63, 2.63, 13.05], [0.0, 0.0, 13.65], [-7.88, 13.13, 16.55], [-5.25, 15.75, 17.15], [0.0, 2.63, 19.66], [-7.88, 10.5, 19.66], [2.63, 2.63, 19.66], [0.0, 0.0, 22.16], [2.63, 2.63, 22.76], [-5.25, 15.75, 25.66], [2.63, 2.63, 26.26], [-7.91, 10.42, 28.93], [0.04, 2.63, 28.86], [-5.29, 15.65, 28.76], [2.21, 2.22, 31.93], [4.76, 4.97, 31.46], [-0.0, 5.25, 7.43], [-2.62, 2.63, 7.99], [2.62, 5.25, 10.41], [0.0, 7.88, 10.41], [0.01, 5.25, 10.06], [-2.63, 2.63, 13.05], [0.0, 5.25, 13.65], [2.63, 7.88, 16.55], [0.0, 5.25, 17.15], [0.0, 7.88, 19.66], [2.63, 5.25, 19.66], [2.63, 7.88, 19.66], [0.0, 5.25, 22.16], [-2.63, 2.63, 22.76], [0.0, 5.25, 25.66], [2.63, 7.88, 26.26], [2.55, 5.35, 28.52], [-0.02, 7.91, 28.66], [-0.01, 5.2, 28.41], [2.58, 7.78, 31.01], [0.05, 5.34, 31.9], [2.58, 6.24, 48.55], [1.22, 4.04, 48.61], [-1.18, 3.24, 47.72], [1.26, 2.3, 46.67], [1.75, 7.71, 46.44], [-1.17, 1.49, 45.53], [0.11, 3.66, 44.53], [1.66, 5.93, 44.26], [-2.21, 2.9, 43.25], [0.61, 7.33, 42.4], [0.31, 1.97, 42.15], [2.41, 6.17, 40.92], [-1.49, 3.13, 40.67], [0.94, 3.94, 39.82], [-0.38, 1.71, 38.8], [2.3, 7.82, 38.54], [0.9, 5.83, 37.41], [-0.19, 3.47, 36.78], [3.38, 6.52, 36.34], [0.84, 7.65, 35.16], [-1.81, 3.06, 34.52], [0.57, 2.17, 34.32], [-3.72, 4.14, 48.55], [0.17, 7.19, 48.61], [-2.23, 6.39, 47.72], [0.21, 5.45, 46.67], [-4.55, 5.61, 46.44], [-2.22, 4.64, 45.53], [-0.94, 6.82, 44.53], [0.61, 9.08, 44.26], [-3.26, 6.05, 43.25], [-0.44, 10.48, 42.4], [-0.74, 5.12, 42.15], [-3.89, 4.07, 40.92], [-2.54, 6.28, 40.67], [-0.11, 7.09, 39.82], [-1.48, 4.9, 38.79], [-4.08, 5.86, 38.55], [-0.03, 8.88, 37.78], [-1.47, 6.92, 36.58], [-2.92, 4.4, 36.45], [-0.15, 10.26, 35.27], [-2.97, 6.03, 34.43], [-0.44, 5.25, 34.8], [-4.77, 7.29, 48.55], [-0.88, 10.34, 48.61], [-3.28, 9.54, 47.72], [-0.84, 8.6, 46.67], [-5.6, 8.76, 46.44], [-3.27, 7.79, 45.53], [-1.99, 9.97, 44.53], [-5.69, 6.98, 44.26], [-4.31, 9.2, 43.25], [-6.74, 8.38, 42.4], [-1.79, 8.27, 42.15], [-4.94, 7.22, 40.92], [-3.59, 9.43, 40.67], [-1.16, 10.24, 39.82], [-2.5, 8.05, 38.82], [-5.14, 8.86, 38.42], [-6.38, 6.63, 37.35], [-2.44, 9.64, 36.59], [-4.06, 7.46, 36.24], [-6.42, 8.54, 35.27], [-4.01, 9.3, 34.43], [-1.73, 8.26, 33.99], [-5.82, 10.44, 48.55], [-7.18, 8.24, 48.61], [-4.33, 12.69, 47.72], [-1.89, 11.75, 46.67], [-6.65, 11.91, 46.44], [-4.32, 10.94, 45.53], [-3.04, 13.12, 44.53], [-6.74, 10.13, 44.26], [-5.36, 12.35, 43.25], [-7.79, 11.53, 42.4], [-2.84, 11.42, 42.15], [-5.99, 10.37, 40.92], [-4.64, 12.58, 40.67], [-7.46, 8.14, 39.82], [-3.57, 11.2, 38.78], [-6.14, 12.03, 38.54], [-7.51, 9.87, 37.54], [-3.42, 12.95, 36.52], [-5.04, 10.75, 36.32], [-7.41, 11.79, 35.15], [-4.98, 12.51, 34.39], [-2.5, 11.45, 34.4], [-6.87, 13.59, 48.55], [-8.23, 11.39, 48.61], [5.12, 5.34, 47.72], [-8.19, 9.65, 46.67], [2.8, 4.56, 46.44], [-5.37, 14.09, 45.53], [-9.34, 11.02, 44.53], [2.71, 2.78, 44.26], [4.09, 5.0, 43.25], [1.66, 4.18, 42.4], [-9.14, 9.32, 42.15], [-7.04, 13.52, 40.92], [4.81, 5.23, 40.67], [-8.51, 11.29, 39.82], [-4.61, 14.33, 38.79], [3.22, 4.77, 38.48], [2.21, 2.54, 37.49], [-9.7, 10.97, 36.55], [-5.97, 13.9, 36.38], [2.1, 4.19, 35.2], [4.5, 5.16, 34.47], [-8.78, 9.42, 34.3]], "largest_force_eV_per_A": 0.058}, "notes_on_the_results": {"warnings": ["The Fermi level has reached r²SCAN's own conduction band, whose carriers hold it back, so the barriers are less sure. The edges are read just behind the relaxed atoms."]}, "run_times": ["structure search with the learned potential PET-MAD and D3 (194 atoms): 253 s on 16 vCPUs (AMD EPYC).", "r²SCAN+rVV10 potentials and edges of a bulk crystal in our DFT code (7 atoms): 7 s on 16 vCPUs (AMD EPYC).", "HSE06 band edges of a bulk crystal in our DFT code (7 atoms): 7 s on 16 vCPUs (AMD EPYC).", "r²SCAN+rVV10 relaxation of a slab in our DFT code, 3 runs (84 to 194 atoms): 215 to 2,266 s each on 16 vCPUs (Intel Xeon).", "r²SCAN+rVV10 single point of a slab in our DFT code (194 atoms): 538 s on 60 vCPUs (Intel Xeon).", "r²SCAN+rVV10 single point of a slab in our DFT code, 2 runs (84 to 110 atoms): 172 to 188 s each on 16 vCPUs (Intel Xeon)."]}